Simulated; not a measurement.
{"material": "Pna2₁ MgSiN₂(010) on P3₂21 SiO₂(10-10)", "family": "junctions of semiconductors and insulators", "design": {"substrate": "SiO2", "film": "MgSiN2", "fit": 1}, "method": "One abrupt interface between two stoichiometric slabs in vacuum, at 0 K, with the film strained to the substrate. Indices are on the axes of each space group's standard setting. Each crystal was relaxed beforehand in r²SCAN+rVV10 in VASP. The learned potential PET-MAD ranked its faces and endings, and with D3 chose the arrangement, and but for magnetic metals and some other magnets set the film's thinning and inner displacements and each slab's far face, which DFT holds as they are. r²SCAN+rVV10 in our DFT code (PAW, 480 eV, dipole correction) relaxed up to 6 Å on each side of the interface, and the same atoms of each slab alone, for up to three pairs of endings. The values are those of the pair whose joined cell has the lowest energy in that DFT, once their unlike far faces are allowed for. The joined cells have the same atoms, and what one far face costs more than another is taken from single points of the same method, on slabs as wide as one repeat of the ending, which have those far faces, as the potential relaxed them, under the same top. Band edges are those of the unstrained bulk crystals in HSE06, plus any spin–orbit shift, lined up by the atoms' potentials in each slab's middle, and followed to the interface along any field there.", "check_against_measurements": {"summary": "The valence offsets were compared with published measurements on 103 pairs, whatever face was measured, and the conduction offsets on 40, many of them derived from measured gaps. They were 0.91 and 0.93 eV off (root mean square). Half of the valence offsets were within 0.38 eV, but 19 missed by over 1 eV, and the worst by 3.9 eV. Sorted afterwards, those with a face that is said to be made neutral by a partly filled plane, or with a warning of a field, did no better than predicting no change, and those with a gap of over 6 eV were about 1.2 eV off. The work and the dipole are unchecked. About a fifth of the library was added after this comparison: most of its magnets, ordered alloys and semimetals, every crystal of over 24 atoms, and those with Pr, Nd or a noble gas.", "properties": {"valence offset": {"bar": "missed, with a mean error in a change of 0.92 eV, against a bar of 0.35 and 1.76 for predicting no change", "least_change_taken_as_resolved": "0.95 eV"}, "conduction offset": {"bar": "missed, with a mean error in a change of 0.70 eV, against a bar of 0.35 and 1.42 for predicting no change", "least_change_taken_as_resolved": "0.95 eV"}}}, "warnings": ["Nothing tests how far the two crystals would react in time, or whether this interface could be grown. Other faces, endings or oxygen contents can give very different values."], "caution": "Some of these results are doubtful; see the notes after them.", "substrate": {"formula": "SiO2", "space_group": "P3_221", "lattice_lengths_A": [4.874, 4.874, 5.383], "face": "(10-10)", "cells_in_the_ending": 1, "outer_planes_before_relaxing": "O, Si at 0.6 Å, O at 1.1 Å, O at 1.7 Å", "on_the_relaxed_bare_face": "each element's outermost atom lies at a depth of 0.0 Å for O and 0.9 Å for Si", "hse06_gap_eV": 7.86, "r2scan_rvv10_gap_without_spin_orbit_coupling_eV": 6.59, "spin_orbit_coupling_included": false, "bare_ionisation_energy_eV": null, "bare_electron_affinity_eV": null}, "film": {"formula": "MgSiN2", "space_group": "Pna2_1", "lattice_lengths_A": [5.261, 6.445, 4.974], "face": "(010)", "cells_in_the_ending": 1, "outer_planes_before_relaxing": "MgSiN, N at 0.4 Å, MgSiN at 1.7 Å, N at 2.0 Å", "on_the_relaxed_bare_face": "each element's outermost atom lies at a depth of 0.0 Å for N, 0.2 Å for Mg and 0.5 Å for Si", "note": "The lattice lengths are the unstrained crystal's, and the bare levels the strained film's.", "hse06_gap_eV": 5.59, "r2scan_rvv10_gap_without_spin_orbit_coupling_eV": 4.77, "spin_orbit_coupling_included": false, "bare_ionisation_energy_eV": 6.5, "bare_electron_affinity_eV": 0.91}, "fit": "1 cell of MgSiN₂(010) on 1 of SiO₂(10-10), in 26.2 Å² and 93 atoms; the film is strained by +2.3% and −2.0% in the plane and −0.2% along its normal", "values": {"valence_offset_eV": 2.73, "conduction_offset_eV": 0.45, "work_of_separation_J_per_m2": null, "shortest_distance_across_A": 1.67, "interface_dipole_eV": null, "alignment": "staggered (type II), with the lower conduction edge in SiO₂ and the higher valence edge in MgSiN₂"}, "standard_errors": {}, "definitions": {"valence_offset_eV": "The film's valence edge less the substrate's.", "conduction_offset_eV": "The film's conduction edge less the substrate's.", "work_of_separation_J_per_m2": "The energy to part the interface into two relaxed slabs, with the film still strained.", "shortest_distance_across_A": "The shortest distance between an atom of the substrate and one of the film.", "interface_dipole_eV": "How far joining raises the film's levels against the substrate's, from where a common vacuum level puts them."}, "search": ["SiO₂ ends, before relaxing and in one cell of its face, in O, Si at 0.6 Å, O at 1.1 Å, O at 1.7 Å", "MgSiN₂ ends, before relaxing and in one cell of its face, in MgSiN, N at 0.4 Å, MgSiN at 1.7 Å, N at 2.0 Å"], "other_endings": null, "bonding": "shortest distance across 1.67 Å (N–Si, the film's atom first); contacts within 1.17 times their covalent radii and 0.7 Å of both atoms' shortest: N–Si 3.8 per nm² at 1.67 Å, Si–O 3.8 per nm² at 1.68 Å, Mg–O 3.8 per nm² at 2.17 Å", "structure": {"cell_A": [[4.874, 0.0, 0.0], [0.0, 5.383, 0.0], [0.0, 0.0, 53.76]], "symbols": "O O Si Si O O O Si O O O Si Si O O O Si O O O Si Si O O O Si O O O Si Si O O O Si O O O Si Si O O O Si O N Mg Si N N Si Mg N N Mg Si N N Si Mg N N Mg Si N N Si Mg N N Mg Si N N Si Mg N N Mg Si N N Si Mg N N Mg Si N N Si Mg N", "substrate_atoms": 45, "positions_from_the_learned_potential_A": [[0.98, 3.95, 7.34], [2.75, 0.76, 7.58], [3.84, 1.58, 8.35], [1.47, 5.16, 8.13], [0.41, 1.03, 8.43], [3.56, 2.8, 9.29], [1.97, 4.86, 9.69], [2.64, 3.59, 10.39], [1.63, 2.47, 10.96], [3.57, 4.16, 11.57], [4.53, 1.18, 12.1], [1.13, 1.8, 12.34], [3.57, 0.0, 12.64], [2.09, 0.6, 12.87], [1.11, 2.98, 13.44], [4.11, 4.78, 14.04], [0.17, 3.59, 14.6], [4.11, 2.4, 15.17], [1.11, 4.19, 15.77], [2.09, 1.19, 16.34], [3.57, 1.79, 16.56], [1.13, 0.0, 16.86], [4.53, 0.6, 17.09], [3.54, 2.98, 17.66], [1.67, 4.78, 18.26], [2.61, 3.59, 18.82], [1.67, 2.4, 19.39], [3.54, 4.19, 19.99], [4.53, 1.19, 20.56], [1.13, 1.79, 20.78], [3.57, 0.0, 21.08], [2.09, 0.6, 21.31], [1.11, 2.98, 21.88], [4.13, 4.78, 22.48], [0.06, 3.49, 23.0], [3.94, 2.27, 23.37], [0.75, 3.89, 24.41], [2.2, 0.62, 24.33], [3.44, 1.57, 24.72], [1.1, 5.24, 25.21], [4.64, 0.73, 25.43], [2.8, 2.64, 25.73], [1.86, 4.86, 26.67], [2.0, 3.21, 27.02], [0.43, 2.85, 27.22], [0.28, 3.07, 46.42], [4.49, 4.95, 46.26], [1.82, 3.31, 45.93], [2.49, 4.87, 45.97], [2.46, 2.18, 44.81], [2.01, 0.48, 44.63], [4.51, 2.31, 44.64], [0.29, 0.38, 44.45], [2.73, 5.24, 43.18], [2.1, 3.28, 43.0], [4.45, 5.12, 43.01], [4.87, 3.41, 42.82], [0.01, 0.72, 41.6], [4.46, 2.43, 41.41], [2.1, 0.58, 41.38], [2.74, 2.53, 41.22], [0.3, 3.07, 39.98], [4.54, 5.02, 39.81], [2.02, 3.18, 39.79], [2.45, 4.88, 39.6], [2.45, 2.19, 38.38], [2.02, 0.48, 38.19], [4.54, 2.33, 38.17], [0.3, 0.38, 38.0], [2.74, 5.22, 36.76], [2.1, 3.27, 36.6], [4.46, 5.12, 36.57], [0.01, 3.41, 36.38], [0.01, 0.72, 35.17], [4.46, 2.43, 34.98], [2.1, 0.58, 34.95], [2.74, 2.53, 34.79], [0.3, 3.07, 33.55], [4.53, 5.02, 33.39], [2.02, 3.18, 33.36], [2.45, 4.88, 33.17], [2.44, 2.2, 31.96], [2.01, 0.49, 31.77], [4.54, 2.33, 31.73], [0.29, 0.38, 31.62], [2.72, 5.25, 30.32], [2.1, 3.3, 30.21], [4.45, 5.16, 30.15], [0.02, 3.46, 29.96], [0.02, 0.78, 28.85], [4.49, 2.41, 28.61], [2.05, 0.6, 28.48], [2.78, 2.62, 28.38]], "relaxed_positions_A": [[0.98, 3.95, 7.34], [2.75, 0.76, 7.58], [3.84, 1.58, 8.35], [1.47, 5.16, 8.13], [0.41, 1.03, 8.43], [3.56, 2.8, 9.29], [1.97, 4.86, 9.69], [2.64, 3.59, 10.39], [1.63, 2.47, 10.96], [3.57, 4.16, 11.57], [4.53, 1.18, 12.1], [1.13, 1.8, 12.34], [3.57, 0.0, 12.64], [2.09, 0.6, 12.87], [1.11, 2.98, 13.44], [4.11, 4.78, 14.04], [0.17, 3.59, 14.6], [4.11, 2.4, 15.17], [1.11, 4.19, 15.77], [2.09, 1.19, 16.34], [3.57, 1.79, 16.56], [1.13, 0.0, 16.86], [4.53, 0.6, 17.09], [3.54, 2.98, 17.66], [1.67, 4.78, 18.26], [2.61, 3.59, 18.82], [1.67, 2.4, 19.39], [3.54, 4.19, 19.99], [4.53, 1.19, 20.56], [1.13, 1.79, 20.78], [3.57, 0.0, 21.08], [2.09, 0.6, 21.31], [1.11, 2.98, 21.88], [4.13, 4.77, 22.47], [0.06, 3.48, 23.01], [3.94, 2.26, 23.36], [0.75, 3.89, 24.41], [2.18, 0.63, 24.32], [3.43, 1.57, 24.73], [1.1, 5.24, 25.22], [4.62, 0.72, 25.42], [2.8, 2.67, 25.72], [1.86, 4.87, 26.66], [2.0, 3.21, 27.02], [0.43, 2.85, 27.2], [0.3, 3.07, 46.44], [4.51, 4.96, 46.28], [1.83, 3.32, 45.95], [2.5, 4.88, 45.99], [2.47, 2.19, 44.83], [2.03, 0.49, 44.65], [4.52, 2.32, 44.67], [0.31, 0.38, 44.47], [2.75, 5.25, 43.2], [2.12, 3.29, 43.02], [4.47, 5.13, 43.03], [4.89, 3.41, 42.84], [0.02, 0.73, 41.62], [4.47, 2.43, 41.43], [2.12, 0.59, 41.4], [2.75, 2.54, 41.24], [0.32, 3.08, 40.0], [4.56, 5.03, 39.84], [2.04, 3.18, 39.81], [2.46, 4.89, 39.62], [2.46, 2.2, 38.41], [2.03, 0.49, 38.21], [4.56, 2.34, 38.19], [0.32, 0.38, 38.03], [2.75, 5.23, 36.78], [2.12, 3.28, 36.62], [4.47, 5.12, 36.59], [0.03, 3.42, 36.4], [0.03, 0.73, 35.19], [4.47, 2.43, 35.0], [2.12, 0.59, 34.97], [2.75, 2.54, 34.81], [0.32, 3.08, 33.57], [4.55, 5.03, 33.42], [2.04, 3.19, 33.38], [2.46, 4.89, 33.18], [2.46, 2.21, 31.97], [2.02, 0.5, 31.78], [4.56, 2.34, 31.75], [0.3, 0.38, 31.62], [2.74, 5.25, 30.33], [2.12, 3.31, 30.22], [4.47, 5.16, 30.16], [0.04, 3.46, 29.95], [0.03, 0.79, 28.85], [4.51, 2.42, 28.61], [2.06, 0.61, 28.51], [2.8, 2.63, 28.37]], "largest_force_eV_per_A": 0.054}, "notes_on_the_results": {"warnings": ["The joined cell has rearranged, moving an atom of O in SiO₂ by 1.5 Å, and another search could end elsewhere.", "The comparison with measurements ranked the pairs of endings by their works of separation less the learned potential's costs of cutting their faces, and wasn't repeated with this ranking."], "why_null": "Values of bare_ionisation_energy_eV, bare_electron_affinity_eV, work_of_separation_J_per_m2, interface_dipole_eV and other_endings that aren't known to be sound are left out."}, "run_times": ["structure search with the learned potential PET-MAD and D3 (93 atoms): 456 s on 16 vCPUs (AMD EPYC).", "r²SCAN+rVV10 potentials and edges of a bulk crystal in our DFT code, 2 runs (9 to 16 atoms): 6 to 8 s each on 16 vCPUs (AMD EPYC).", "HSE06 band edges of a bulk crystal in our DFT code, 2 runs (9 to 16 atoms): 16 s each on 16 vCPUs (AMD EPYC).", "r²SCAN+rVV10 relaxation of a slab in our DFT code, 7 runs (45 to 93 atoms): 35 to 215 s each on 16 vCPUs (AMD EPYC).", "r²SCAN+rVV10 single point of a slab in our DFT code, 7 runs (45 to 93 atoms): 11 to 49 s each on 16 vCPUs (AMD EPYC, Intel Xeon).", "r²SCAN+rVV10 single points of two or three slabs that differ in their far faces, for the ranking, in our DFT code, 2 runs (45 to 64 atoms): 67 to 102 s each on 16 vCPUs (Intel Xeon).", "HSE06 band edges of SiO₂, at listed points and over the zone, in our DFT code (9 atoms): 8 s on 16 vCPUs (AMD EPYC).", "HSE06 band edges of MgSiN₂, at listed points and over the zone, in our DFT code (16 atoms): 18 s on 16 vCPUs (AMD EPYC)."]}